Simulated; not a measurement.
{"subject": "Diffusion of the Ni vacancy along the Σ5 (210)[001] symmetric tilt boundary of NiAl (CsCl type)", "series": ["Vacancies, alone or with a guest, diffusing along the Σ5 (210)[001] symmetric tilt boundary of NiAl (CsCl type), in which the moving element changes", "Diffusion of the Ni vacancy along grain boundaries of NiAl (CsCl type), in which the boundary changes"], "method": "Plane-wave PAW r²SCAN, at a cutoff of 480 eV, with no spin–orbit coupling, zero-point energy, tunnelling or entropy. The periodic cell has 176 sites and one defect, 8.6 Å from its images. Its size is fixed, as are the atoms at its second boundary, 14.4 Å away. The perfect crystal's cell has 128 sites, and meshes that are about as dense. A learned potential proposed the defect's forms and the hops between them, some of several atoms at once, within about 4.5 Å of the boundary. An optimiser of ours then relaxed on r²SCAN's forces the forms that might be lowest, and the forms and saddles of the lowest routes, aiming at 0.03 eV/Å, on 5 k-points and with a Gaussian smearing of 0.25 eV. Those runs had no spin. Each relaxed hop was traced from end to end, in steps that move no atom by more than about 1 Å, so a short one may have no points but its ends and its top. No frequencies were calculated. Each energy is a single point on 27 k-points, with a search for lower electronic states, extrapolated from a smearing of 0.15 eV. There the program solves a few k-points and interpolates to the rest, and the search's trials take a coarser mesh. The other methods are such single points on r²SCAN's deciding structures, on 27 k-points, scaled to their own volume of NiAl: PBEsol (360 eV, lengths × 0.9993) and RPBE (360 eV, lengths × 1.0186). Lengths, charges and moments are r²SCAN's. A route is a chain of hops that carries the defect on without end, at least partly along the named direction, and its migration barrier is its highest point over that defect's lowest form. Either element could hop into the vacancy, making antisites near it (up to three in the search's starts), so the defect is any such group that lacks one Ni atom, and it travels whole. Routes that need a second vacancy are left out. The clean boundary has the crystal's composition, and a strongly bound defect may mean that a real one doesn't. Each migration barrier counts from the lowest state in its own cell, so where the boundary binds the mover it can have a higher one than the crystal and still carry more.", "known_errors": "In random cases without a gap, a second search, twice as hard and on another potential, changed the easiest direction's value by 0.03 eV on average (2% of the mean value), and by over 0.1 eV in 4 of 32, and the other direction's by 0.02 eV on average (1% of the mean value), and by over 0.1 eV in 3 of 32. In tests, mostly of metals' grain boundaries, a new search in a cell of about twice the area changed the easiest direction's value by 0.15 eV on average (8% of the mean value), and by over 0.1 eV in 7 of 12, and the other direction's by 0.13 eV on average (6% of the mean value), and by over 0.1 eV in 3 of 11. One ordered boundary or interface at 0 K isn't a real one, which is more disordered and has many routes. ", "lab_check": "Too few measurements could be compared to pass or fail our migration barriers in conducting compounds. The mean error of r²SCAN was 1.56 eV for 3 loosely measured activation energies of guests in films of TiN (205% of their size, with all of ours too high). Such measurements disagree widely, and a film may have open gaps between its grains.", "clean_boundary": {"method": "r²SCAN", "crystal": "CsCl type", "sigma": 5, "disorientation_deg": 36.87, "energy_J_m2": 1.189, "excess_volume_A": 0.34, "work_of_separation_J_m2": 3.28, "roomiest_hole_radius_A": 1.98, "roomiest_hole_radius_in_the_bulk_A": 1.6, "repeat_in_coincidence_cells": 1, "found_by": "A search of 932 trials on interatomic potentials, ranked by the learned PET-MAD, varied the grains' slide, the boundary's number of atoms and its repeat, at the crystal's composition. r²SCAN relaxed the lowest candidates, and this is the lowest of those that ended soundly, or the simplest that ties with it."}, "in_the_perfect_crystal": [{"defect": "the Ni vacancy", "searched": {"PET-MAD": {"starts": 131, "forms": 58, "paths": 58}, "r²SCAN": {"forms": 8, "paths": 1, "further_tops_looked_at": 1}}, "forms": [{"form": "A", "emptiest_Ni_site_before_it_was_emptied": {"neighbours_A": {"Al": [2.48, 2.48, 2.48, 2.48, 2.48, 2.48, 2.48, 2.48], "Ni": [2.86, 2.86, 2.86, 2.86, 2.86, 2.86]}, "next_atom_beyond_those_A": 4.05, "Voronoi_volume_A3": 11.7}, "nearest_atom_to_that_site_now_A": 2.42, "over_the_lowest_form_eV": {"r²SCAN": 0.0}}, {"form": "B", "antisites": ["Al on Ni, 5.0 Å from the empty site", "Ni on Al, 2.5 Å from the empty site"], "element_of_the_empty_site": "Ni", "emptiest_Ni_site_before_it_was_emptied": {"neighbours_A": {"Al": [2.48, 2.48, 2.48, 2.48, 2.48, 2.48, 2.48, 2.48], "Ni": [2.86, 2.86, 2.86, 2.86, 2.86, 2.86]}, "next_atom_beyond_those_A": 4.05, "Voronoi_volume_A3": 11.7}, "nearest_atom_to_that_site_now_A": 2.22, "over_the_lowest_form_eV": {"r²SCAN": 2.16}}, {"form": "C", "antisites": ["Al on Ni, 4.0 Å from the empty site", "Ni on Al, 2.5 Å from the empty site"], "element_of_the_empty_site": "Ni", "emptiest_Ni_site_before_it_was_emptied": {"neighbours_A": {"Al": [2.48, 2.48, 2.48, 2.48, 2.48, 2.48, 2.48, 2.48], "Ni": [2.86, 2.86, 2.86, 2.86, 2.86, 2.86]}, "next_atom_beyond_those_A": 4.05, "Voronoi_volume_A3": 11.7}, "nearest_atom_to_that_site_now_A": 2.24, "over_the_lowest_form_eV": {"r²SCAN": 2.18}}, {"form": "D", "antisites": ["Al on Ni, 5.0 Å from the empty site", "Ni on Al, 4.7 Å from the empty site"], "element_of_the_empty_site": "Ni", "emptiest_Ni_site_before_it_was_emptied": {"neighbours_A": {"Al": [2.48, 2.48, 2.48, 2.48, 2.48, 2.48, 2.48, 2.48], "Ni": [2.86, 2.86, 2.86, 2.86, 2.86, 2.86]}, "next_atom_beyond_those_A": 4.05, "Voronoi_volume_A3": 11.7}, "nearest_atom_to_that_site_now_A": 2.21, "over_the_lowest_form_eV": {"r²SCAN": 2.27}}, {"form": "E", "antisites": ["Al on Ni, 4.0 Å from the empty site", "Ni on Al, 4.7 Å from the empty site"], "element_of_the_empty_site": "Ni", "emptiest_Ni_site_before_it_was_emptied": {"neighbours_A": {"Al": [2.48, 2.48, 2.48, 2.48, 2.48, 2.48, 2.48, 2.48], "Ni": [2.86, 2.86, 2.86, 2.86, 2.86, 2.86]}, "next_atom_beyond_those_A": 4.05, "Voronoi_volume_A3": 11.7}, "nearest_atom_to_that_site_now_A": 2.35, "over_the_lowest_form_eV": {"r²SCAN": 2.28}}, {"form": "F", "antisites": ["Al on Ni, 2.9 Å from the empty site", "Ni on Al, 2.5 Å from the empty site"], "element_of_the_empty_site": "Ni", "emptiest_Ni_site_before_it_was_emptied": {"neighbours_A": {"Al": [2.48, 2.48, 2.48, 2.48, 2.48, 2.48, 2.48, 2.48], "Ni": [2.86, 2.86, 2.86, 2.86, 2.86, 2.86]}, "next_atom_beyond_those_A": 4.05, "Voronoi_volume_A3": 11.7}, "nearest_atom_to_that_site_now_A": 2.31, "over_the_lowest_form_eV": {"r²SCAN": 2.4}}, {"form": "G", "antisites": ["Al on Ni, 2.9 Å from the empty site", "Ni on Al, 4.7 Å from the empty site"], "element_of_the_empty_site": "Ni", "emptiest_Ni_site_before_it_was_emptied": {"neighbours_A": {"Al": [2.48, 2.48, 2.48, 2.48, 2.48, 2.48, 2.48, 2.48], "Ni": [2.86, 2.86, 2.86, 2.86, 2.86, 2.86]}, "next_atom_beyond_those_A": 4.05, "Voronoi_volume_A3": 11.7}, "nearest_atom_to_that_site_now_A": 2.43, "over_the_lowest_form_eV": {"r²SCAN": 2.49}}, {"form": "H", "antisites": ["Al on Ni, 5.0 Å from the empty site", "Ni on Al, 2.5 Å from the empty site"], "element_of_the_empty_site": "Ni", "emptiest_Ni_site_before_it_was_emptied": {"neighbours_A": {"Al": [2.48, 2.48, 2.48, 2.48, 2.48, 2.48, 2.48, 2.48], "Ni": [2.86, 2.86, 2.86, 2.86, 2.86, 2.86]}, "next_atom_beyond_those_A": 4.05, "Voronoi_volume_A3": 11.7}, "nearest_atom_to_that_site_now_A": 2.07, "over_the_lowest_form_eV": {"r²SCAN": 2.59}}], "main_hops": [{"hop": 1, "between_forms": ["A", "A"], "atoms_that_move_A": [["Ni", 2.95]], "Ni_at_the_top": {"neighbours_A": {"Al": [2.23, 2.25, 2.25, 2.27]}, "next_atom_beyond_those_A": 3.16, "Voronoi_volume_A3": 15.3}, "top_over_its_two_ends_eV": {"r²SCAN": [2.79, 2.79]}, "top_over_the_lowest_form_eV": {"r²SCAN": 2.79}}], "lowest_route_in_any_direction": {"hops_in_a_repeat": 1, "repeat_A": 2.86, "highest_hop": 1, "migration_barrier_eV": {"r²SCAN": 2.79, "PBEsol": 2.64, "RPBE": 2.38}}}], "at_the_boundary": [{"defect": "the Ni vacancy", "searched": {"PET-MAD": {"starts": 791, "forms": 259, "paths": 228}, "r²SCAN": {"forms": 10, "paths": 6, "further_tops_looked_at": 1}}, "forms": [{"form": "A", "emptiest_Ni_site_before_it_was_emptied": {"height_A": 1.6, "neighbours_A": {"Al": [2.37, 2.37, 2.43, 2.43, 2.44, 2.44], "Ni": [2.48, 2.48, 2.68, 2.76, 2.86, 2.86]}, "next_atom_beyond_those_A": 3.4, "Voronoi_volume_A3": 11.3}, "nearest_atom_to_that_site_now_A": 2.28, "over_the_lowest_form_eV": {"r²SCAN": 0.0}}, {"form": "B", "emptiest_Ni_site_before_it_was_emptied": {"height_A": 4.05, "neighbours_A": {"Al": [2.47, 2.47, 2.48, 2.48, 2.49, 2.49, 2.5, 2.5], "Ni": [2.75, 2.86, 2.86, 2.86, 2.89, 2.9]}, "next_atom_beyond_those_A": 3.96, "Voronoi_volume_A3": 11.7}, "nearest_atom_to_that_site_now_A": 2.41, "over_the_lowest_form_eV": {"r²SCAN": 0.06}}, {"form": "C", "emptiest_Ni_site_before_it_was_emptied": {"height_A": 0.35, "neighbours_A": {"Al": [2.4, 2.4, 2.42, 2.42, 2.57, 2.64], "Ni": [2.48, 2.48, 2.67, 2.86, 2.86, 2.96]}, "next_atom_beyond_those_A": 3.85, "Voronoi_volume_A3": 12.1}, "nearest_atom_to_that_site_now_A": 2.27, "over_the_lowest_form_eV": {"r²SCAN": 0.06}}, {"form": "D", "emptiest_Ni_site_before_it_was_emptied": {"height_A": 2.74, "neighbours_A": {"Al": [2.48, 2.48, 2.49, 2.49, 2.51, 2.51, 2.56, 2.56], "Ni": [2.67, 2.78, 2.86, 2.86, 2.87, 2.9]}, "next_atom_beyond_those_A": 3.92, "Voronoi_volume_A3": 11.9}, "nearest_atom_to_that_site_now_A": 2.41, "over_the_lowest_form_eV": {"r²SCAN": 0.15}}, {"form": "E", "emptiest_Ni_site_before_it_was_emptied": {"height_A": 1.62, "neighbours_A": {"Al": [2.39, 2.42, 2.42, 2.45, 2.45, 2.47, 2.47], "Ni": [2.75, 2.78, 2.86, 2.86, 2.96]}, "next_atom_beyond_those_A": 3.73, "Voronoi_volume_A3": 12.1}, "nearest_atom_to_that_site_now_A": 2.3, "over_the_lowest_form_eV": {"r²SCAN": 0.18}}, {"form": "F", "emptiest_Ni_site_before_it_was_emptied": {"height_A": 3.92, "neighbours_A": {"Al": [2.45, 2.45, 2.5, 2.5, 2.51, 2.51, 2.56, 2.56], "Ni": [2.68, 2.81, 2.84, 2.86, 2.86, 2.95]}, "next_atom_beyond_those_A": 3.92, "Voronoi_volume_A3": 11.9}, "nearest_atom_to_that_site_now_A": 2.38, "over_the_lowest_form_eV": {"r²SCAN": 0.18}}, {"form": "G", "emptiest_Ni_site_before_it_was_emptied": {"height_A": 2.64, "neighbours_A": {"Al": [2.49, 2.49, 2.49, 2.49, 2.5, 2.5, 2.51, 2.51], "Ni": [2.76, 2.81, 2.86, 2.86, 2.92]}, "next_atom_beyond_those_A": 3.66, "Voronoi_volume_A3": 12.1}, "nearest_atom_to_that_site_now_A": 2.44, "over_the_lowest_form_eV": {"r²SCAN": 0.41}}, {"form": "H", "antisites": ["Ni on Al, 2.4 Å from the empty site"], "atoms_between_sites": ["Al"], "element_of_the_empty_site": "Ni", "emptiest_Ni_site_before_it_was_emptied": {"height_A": 1.6, "neighbours_A": {"Al": [2.37, 2.37, 2.43, 2.43, 2.44, 2.44], "Ni": [2.48, 2.48, 2.68, 2.76, 2.86, 2.86]}, "next_atom_beyond_those_A": 3.4, "Voronoi_volume_A3": 11.3}, "nearest_atom_to_that_site_now_A": 1.71, "host_atoms_well_off_their_sites": 1, "over_the_lowest_form_eV": {"r²SCAN": 0.52}}, {"form": "I", "antisites": ["Al on Ni, 3.9 Å from the empty site", "Ni on Al, 2.6 Å from the empty site"], "element_of_the_empty_site": "Ni", "emptiest_Ni_site_before_it_was_emptied": {"height_A": 2.74, "neighbours_A": {"Al": [2.48, 2.48, 2.49, 2.49, 2.51, 2.51, 2.56, 2.56], "Ni": [2.67, 2.78, 2.86, 2.86, 2.87, 2.9]}, "next_atom_beyond_those_A": 3.92, "Voronoi_volume_A3": 11.9}, "nearest_atom_to_that_site_now_A": 2.3, "over_the_lowest_form_eV": {"r²SCAN": 1.02}}, {"form": "J", "emptiest_Ni_site_before_it_was_emptied": {"height_A": 0.35, "neighbours_A": {"Al": [2.4, 2.4, 2.42, 2.42, 2.57, 2.64], "Ni": [2.48, 2.48, 2.67, 2.86, 2.86, 2.96]}, "next_atom_beyond_those_A": 3.85, "Voronoi_volume_A3": 12.1}, "nearest_atom_to_that_site_now_A": 2.06, "host_atoms_well_off_their_sites": 2, "over_the_lowest_form_eV": {"r²SCAN": 1.29}}], "main_hops": [{"hop": 1, "between_forms": ["A", "C"], "atoms_that_move_A": [["Ni", 2.22]], "Ni_at_the_top": {"height_A": 0.48, "neighbours_A": {"Al": [2.4, 2.41, 2.47, 2.59, 2.73, 2.8, 2.97], "Ni": [2.41, 2.52]}, "next_atom_beyond_those_A": 3.14, "Voronoi_volume_A3": 14.0, "Bader_charge_e": -1.38}, "top_over_its_two_ends_eV": {"r²SCAN": [0.37, 0.31]}, "top_over_the_lowest_form_eV": {"r²SCAN": 0.37}}, {"hop": 2, "between_forms": ["J", "I"], "atoms_that_move_A": [["Al", 2.67]], "Al_at_the_top": {"height_A": 0.95, "neighbours_A": {"Ni": [2.14, 2.28, 2.36, 2.53], "Al": [2.48, 2.68]}, "next_atom_beyond_those_A": 2.85, "Voronoi_volume_A3": 14.2}, "top_over_its_two_ends_eV": {"r²SCAN": [0.51, 0.78]}, "top_over_the_lowest_form_eV": {"r²SCAN": 1.8}}, {"hop": 3, "between_forms": ["C", "E"], "atoms_that_move_A": [["Ni", 3.11]], "Ni_at_the_top": {"height_A": 0.53, "neighbours_A": {"Al": [2.17, 2.2, 2.53, 2.55], "Ni": [2.34, 2.5, 2.55, 2.69]}, "next_atom_beyond_those_A": 3.04, "Voronoi_volume_A3": 12.9}, "top_over_its_two_ends_eV": {"r²SCAN": [1.81, 1.68]}, "top_over_the_lowest_form_eV": {"r²SCAN": 1.87}}, {"hop": 4, "between_forms": ["C", "I"], "atoms_that_move_A": [["Ni", 3.04], ["Al", 2.21]], "Ni_at_the_top": {"height_A": 1.64, "neighbours_A": {"Al": [2.37, 2.38, 2.41, 2.53], "Ni": [2.38, 2.42, 2.43, 2.81]}, "next_atom_beyond_those_A": 3.13, "Voronoi_volume_A3": 14.1, "Bader_charge_e": -1.35}, "top_over_its_two_ends_eV": {"r²SCAN": [1.81, 0.84]}, "top_over_the_lowest_form_eV": {"r²SCAN": 1.87}}, {"hop": 5, "between_forms": ["D", "E"], "atoms_that_move_A": [["Ni", 2.9]], "Ni_at_the_top": {"height_A": 1.82, "neighbours_A": {"Al": [2.26, 2.26, 2.38, 2.38]}, "next_atom_beyond_those_A": 2.74, "Voronoi_volume_A3": 15.0, "Bader_charge_e": -1.75}, "top_over_its_two_ends_eV": {"r²SCAN": [1.89, 1.86]}, "top_over_the_lowest_form_eV": {"r²SCAN": 2.04}}], "lowest_route_along_[001]": {"hops_in_a_repeat": 2, "repeat_A": {"[001]": 2.86, "[1-20]": 0.0}, "highest_hop": 1, "migration_barrier_eV": {"r²SCAN": 0.37, "PBEsol": 0.29, "RPBE": 0.3}}, "lowest_route_along_[1-20]": {"hops_in_a_repeat": 5, "repeat_A": {"[001]": 2.86, "[1-20]": 6.4}, "highest_hop": 5, "migration_barrier_eV": {"r²SCAN": 2.04, "PBEsol": 1.98, "RPBE": 1.79}}}], "result": {"in the perfect crystal": {"migration_barrier_eV": {"r²SCAN": 2.79, "PBEsol": 2.64, "RPBE": 2.38}}, "along [001]": {"migration_barrier_eV": {"r²SCAN": 0.37, "PBEsol": 0.29, "RPBE": 0.3}}, "along [1-20]": {"migration_barrier_eV": {"r²SCAN": 2.04, "PBEsol": 1.98, "RPBE": 1.79}}, "segregation_energy_eV_negative_if_bound": {"r²SCAN": -0.04, "PBEsol": -0.03, "RPBE": -0.05}, "easiest_top_over_the_lowest_state_in_the_perfect_crystal_eV": {"r²SCAN": 0.33, "PBEsol": 0.26, "RPBE": 0.25}, "easiest_direction_less_the_perfect_crystal_eV": {"r²SCAN": -2.42, "PBEsol": -2.35, "RPBE": -2.08}, "agreement": "The methods agree on the sign. In r²SCAN, PBEsol and RPBE the migration barrier is lower along the boundary. They span 0.34 eV, or 14% of the largest.", "with_the_segregation_energy_counted": {"about": "That difference plus the segregation energy is the change in the activation energy of the flux that this defect carries, while it's dilute and in equilibrium with the perfect crystal. A strongly bound one soon fills its sites, and then gains less. Another defect may carry more.", "easiest_direction_less_the_perfect_crystal_eV": {"r²SCAN": -2.46, "PBEsol": -2.38, "RPBE": -2.13}, "agreement": "The methods agree on the sign. In r²SCAN, PBEsol and RPBE that flux has a lower activation energy along the boundary. They span 0.33 eV, or 13% of the largest."}, "log10_rates": {"about": "The common logarithm of (kT/h) exp(−E/kT), per second, with that migration barrier as E. The prefactor is assumed, and entropies and correlation are left out, so it may be off by a few powers of ten. It's for a defect that is already there.", "at_100_C": {"easiest direction": {"r²SCAN": 7.9, "PBEsol": 9.0, "RPBE": 8.8, "spread": 1.1}, "perfect crystal": {"r²SCAN": -24.8, "PBEsol": -22.8, "RPBE": -19.3, "spread": 5.5}}, "at_400_C": {"easiest direction": {"r²SCAN": 10.4, "PBEsol": 11.0, "RPBE": 10.9, "spread": 0.6}, "perfect crystal": {"r²SCAN": -7.7, "PBEsol": -6.6, "RPBE": -4.7, "spread": 3.0}}}}, "structures": {"of": "the Ni vacancy, at the boundary, relaxed in r²SCAN", "cell_A": [[5.7275, 6.4036, 0.0], [-5.7275, 6.4036, 0.0], [0.0, 0.0, 28.8485]], "boundary_at_z_A": 14.42, "symbols": "Al Al Al Al Al Al Al Al Al Al Al Al Ni Ni Ni Ni Ni Ni Ni Ni Ni Ni Ni Ni Al Al Al Al Al Al Al Al Al Al Al Al Al Al Al Al Al Al Al Al Al Al Al Al Al Al Al Al Al Al Al Al Al Al Al Al Al Al Al Al Al Al Al Al Al Al Al Al Al Al Al Al Al Al Al Al Al Al Al Al Al Al Al Al Al Al Al Al Al Al Al Al Al Al Al Al Ni Ni Ni Ni Ni Ni Ni Ni Ni Ni Ni Ni Ni Ni Ni Ni Ni Ni Ni Ni Ni Ni Ni Ni Ni Ni Ni Ni Ni Ni Ni Ni Ni Ni Ni Ni Ni Ni Ni Ni Ni Ni Ni Ni Ni Ni Ni Ni Ni Ni Ni Ni Ni Ni Ni Ni Ni Ni Ni Ni Ni Ni Ni Ni Ni Ni Ni Ni Ni Ni Ni Ni Ni Ni Ni", "lowest_form_A": [[-2.15, 10.8, 0.75], [-2.15, 8.12, 1.89], [-0.72, 8.63, 28.1], [0.72, 4.4, 0.75], [0.72, 1.72, 1.89], [2.15, 2.23, 28.1], [0.72, 10.8, 0.75], [0.72, 8.12, 1.89], [2.15, 8.63, 28.1], [3.58, 10.8, 0.75], [3.58, 8.12, 1.89], [5.01, 8.63, 28.1], [-0.72, 12.58, 1.6], [-2.15, 10.45, 27.23], [-2.15, 6.72, 28.5], [2.15, 6.18, 1.6], [0.72, 4.04, 27.23], [0.72, 0.32, 28.5], [2.15, 12.58, 1.6], [0.72, 10.45, 27.23], [0.72, 6.72, 28.5], [5.01, 12.58, 1.6], [3.58, 10.45, 27.23], [3.58, 6.72, 28.5], [-2.15, 11.94, 3.39], [-2.15, 9.4, 4.58], [-2.15, 6.83, 5.88], [-2.15, 10.67, 7.18], [-2.15, 8.12, 8.45], [-2.15, 11.97, 9.76], [-2.15, 9.4, 11.0], [-2.15, 6.83, 12.32], [-2.15, 10.57, 13.69], [-0.73, 8.39, 15.21], [-0.72, 11.1, 16.31], [-0.75, 7.26, 17.72], [-0.72, 9.83, 18.99], [-0.71, 12.4, 20.29], [-0.73, 8.55, 21.57], [-0.72, 11.09, 22.85], [-0.72, 7.24, 24.15], [-0.72, 9.8, 25.39], [-0.72, 12.37, 26.72], [0.72, 5.54, 3.39], [0.72, 2.99, 4.58], [0.72, 0.43, 5.88], [0.72, 4.27, 7.18], [0.72, 1.72, 8.44], [0.72, 5.56, 9.75], [0.72, 3.0, 10.99], [0.71, 0.43, 12.32], [0.71, 4.19, 13.7], [2.16, 1.98, 15.21], [2.15, 4.69, 16.31], [2.18, 0.85, 17.72], [2.14, 3.43, 18.99], [2.14, 5.99, 20.29], [2.15, 2.14, 21.57], [2.15, 4.69, 22.85], [2.15, 0.84, 24.15], [2.15, 3.4, 25.39], [2.15, 5.97, 26.72], [0.72, 11.94, 3.39], [0.72, 9.4, 4.58], [0.72, 6.83, 5.88], [0.71, 10.67, 7.18], [0.71, 8.13, 8.44], [0.71, 11.97, 9.75], [0.71, 9.41, 10.99], [0.72, 6.83, 12.32], [0.72, 10.59, 13.7], [2.15, 8.45, 15.16], [2.16, 11.18, 16.3], [2.15, 7.3, 17.82], [2.14, 9.83, 19.0], [2.14, 12.39, 20.28], [2.14, 8.55, 21.58], [2.14, 11.09, 22.85], [2.14, 7.25, 24.15], [2.15, 9.8, 25.39], [2.15, 12.37, 26.72], [3.58, 11.94, 3.39], [3.58, 9.4, 4.58], [3.58, 6.83, 5.88], [3.58, 10.67, 7.18], [3.58, 8.13, 8.44], [3.58, 11.97, 9.75], [3.58, 9.42, 10.97], [3.58, 6.84, 12.3], [3.58, 10.6, 13.71], [5.0, 8.45, 15.16], [4.99, 11.18, 16.29], [5.0, 7.3, 17.82], [5.01, 9.83, 19.0], [5.01, 12.39, 20.28], [5.02, 8.55, 21.58], [5.01, 11.09, 22.85], [5.01, 7.25, 24.15], [5.01, 9.8, 25.39], [5.01, 12.37, 26.72], [-0.72, 10.02, 2.64], [-0.72, 7.52, 3.93], [-0.72, 11.29, 5.27], [-0.72, 8.74, 6.5], [-0.72, 12.61, 7.82], [-0.72, 10.06, 9.11], [-0.72, 7.47, 10.39], [-0.71, 11.29, 11.71], [-0.72, 8.74, 12.85], [-0.73, 12.49, 14.08], [-2.15, 9.22, 17.07], [-2.15, 11.71, 18.34], [-2.15, 7.91, 19.61], [-2.15, 10.49, 20.9], [-2.15, 6.61, 22.22], [-2.15, 9.15, 23.5], [-2.15, 11.74, 24.79], [-2.15, 7.91, 26.1], [2.15, 3.61, 2.64], [2.15, 1.11, 3.93], [2.15, 4.89, 5.27], [2.15, 2.33, 6.5], [2.15, 6.21, 7.82], [2.15, 3.66, 9.11], [2.14, 1.07, 10.39], [2.14, 4.88, 11.71], [2.15, 2.34, 12.85], [2.16, 6.08, 14.08], [0.64, 0.25, 16.02], [0.71, 2.81, 17.06], [0.7, 5.32, 18.33], [0.73, 1.52, 19.66], [0.72, 4.09, 20.9], [0.72, 0.21, 22.22], [0.72, 2.75, 23.5], [0.72, 5.33, 24.79], [0.72, 1.51, 26.1], [2.15, 10.02, 2.64], [2.15, 7.52, 3.93], [2.15, 11.29, 5.27], [2.15, 8.74, 6.49], [2.15, 12.61, 7.82], [2.14, 10.06, 9.1], [2.15, 7.49, 10.38], [2.14, 11.3, 11.7], [2.16, 8.78, 12.81], [2.16, 12.53, 14.13], [0.79, 6.66, 16.02], [0.71, 9.21, 17.06], [0.73, 11.72, 18.33], [0.7, 7.93, 19.66], [0.71, 10.49, 20.9], [0.71, 6.61, 22.22], [0.71, 9.15, 23.5], [0.72, 11.74, 24.79], [0.72, 7.91, 26.1], [5.01, 10.02, 2.64], [5.01, 7.52, 3.93], [5.01, 11.29, 5.27], [5.01, 8.74, 6.49], [5.01, 12.61, 7.82], [5.01, 10.06, 9.1], [5.01, 7.49, 10.38], [5.01, 11.3, 11.7], [5.0, 8.78, 12.81], [5.0, 12.53, 14.13], [3.58, 6.66, 16.03], [3.58, 9.28, 17.04], [3.58, 11.7, 18.36], [3.58, 7.93, 19.69], [3.58, 10.48, 20.91], [3.58, 6.61, 22.23], [3.58, 9.16, 23.5], [3.58, 11.73, 24.79], [3.58, 7.91, 26.1]], "top_of_the_easiest_route_A": [[-2.15, 10.8, 0.75], [-2.15, 8.12, 1.89], [-0.72, 8.63, 28.1], [0.72, 4.4, 0.75], [0.72, 1.72, 1.89], [2.15, 2.23, 28.1], [0.72, 10.8, 0.75], [0.72, 8.12, 1.89], [2.15, 8.63, 28.1], [3.58, 10.8, 0.75], [3.58, 8.12, 1.89], [5.01, 8.63, 28.1], [-0.72, 12.58, 1.6], [-2.15, 10.45, 27.23], [-2.15, 6.72, 28.5], [2.15, 6.18, 1.6], [0.72, 4.04, 27.23], [0.72, 0.32, 28.5], [2.15, 12.58, 1.6], [0.72, 10.45, 27.23], [0.72, 6.72, 28.5], [5.01, 12.58, 1.6], [3.58, 10.45, 27.23], [3.58, 6.72, 28.5], [-2.15, 11.95, 3.39], [-2.16, 9.41, 4.59], [-2.16, 6.84, 5.88], [-2.17, 10.7, 7.19], [-2.16, 8.15, 8.48], [-2.19, 12.01, 9.76], [-2.21, 9.44, 11.0], [-2.18, 6.84, 12.45], [-2.16, 10.57, 13.69], [-0.6, 8.5, 15.18], [-0.68, 11.1, 16.31], [-0.73, 7.2, 17.62], [-0.67, 9.82, 18.98], [-0.69, 12.38, 20.29], [-0.7, 8.52, 21.56], [-0.7, 11.08, 22.85], [-0.7, 7.23, 24.15], [-0.71, 9.8, 25.39], [-0.71, 12.37, 26.72], [0.71, 5.54, 3.39], [0.71, 3.0, 4.59], [0.7, 0.45, 5.88], [0.7, 4.29, 7.18], [0.71, 1.75, 8.45], [0.69, 5.6, 9.76], [0.69, 3.05, 10.98], [0.64, 0.5, 12.28], [0.65, 4.35, 13.78], [2.32, 1.87, 15.2], [2.21, 4.66, 16.31], [2.21, 0.83, 17.76], [2.18, 3.4, 19.0], [2.16, 5.96, 20.28], [2.19, 2.12, 21.57], [2.17, 4.67, 22.85], [2.16, 0.83, 24.15], [2.16, 3.39, 25.39], [2.15, 5.97, 26.72], [0.71, 11.95, 3.39], [0.7, 9.41, 4.59], [0.7, 6.85, 5.88], [0.69, 10.7, 7.19], [0.67, 8.15, 8.48], [0.68, 12.0, 9.75], [0.68, 9.43, 11.0], [0.64, 6.86, 12.51], [0.66, 10.55, 13.66], [2.22, 8.43, 15.16], [2.26, 11.2, 16.26], [2.13, 7.25, 17.77], [2.16, 9.8, 19.0], [2.18, 12.37, 20.29], [2.14, 8.52, 21.57], [2.16, 11.08, 22.85], [2.16, 7.24, 24.15], [2.15, 9.8, 25.39], [2.15, 12.37, 26.72], [3.57, 11.95, 3.39], [3.56, 9.4, 4.59], [3.56, 6.85, 5.88], [3.55, 10.69, 7.18], [3.54, 8.15, 8.45], [3.55, 12.0, 9.76], [3.55, 9.46, 10.98], [3.59, 6.91, 12.28], [3.53, 10.66, 13.68], [5.08, 8.44, 15.16], [5.06, 11.04, 16.4], [5.02, 7.29, 17.84], [5.04, 9.79, 19.0], [5.04, 12.36, 20.28], [5.03, 8.52, 21.58], [5.03, 11.07, 22.85], [5.02, 7.24, 24.15], [5.02, 9.79, 25.38], [5.01, 12.37, 26.72], [-0.72, 10.02, 2.64], [-0.72, 7.53, 3.93], [-0.73, 11.31, 5.28], [-0.74, 8.75, 6.51], [-0.74, 12.65, 7.82], [-0.76, 10.1, 9.13], [-0.75, 7.47, 10.5], [-0.76, 11.33, 11.68], [-0.78, 8.79, 12.81], [-0.71, 12.49, 14.07], [-2.1, 9.21, 17.08], [-2.12, 11.7, 18.35], [-2.08, 7.88, 19.59], [-2.12, 10.47, 20.89], [-2.12, 6.59, 22.22], [-2.13, 9.14, 23.5], [-2.14, 11.73, 24.79], [-2.14, 7.91, 26.1], [2.14, 3.62, 2.64], [2.14, 1.12, 3.93], [2.14, 4.9, 5.27], [2.14, 2.35, 6.5], [2.12, 6.24, 7.83], [2.13, 3.7, 9.11], [2.13, 1.1, 10.42], [2.08, 4.96, 11.73], [2.07, 2.4, 12.86], [2.31, 6.11, 14.06], [0.67, 0.25, 16.06], [0.8, 2.75, 17.07], [0.74, 5.28, 18.33], [0.76, 1.5, 19.68], [0.74, 4.05, 20.91], [0.74, 0.2, 22.22], [0.74, 2.73, 23.5], [0.73, 5.32, 24.79], [0.72, 1.51, 26.1], [2.14, 10.02, 2.64], [2.13, 7.53, 3.93], [2.13, 11.31, 5.27], [2.11, 8.76, 6.51], [2.13, 12.64, 7.82], [2.11, 10.1, 9.11], [2.1, 7.51, 10.42], [2.11, 11.34, 11.69], [2.13, 8.79, 12.82], [1.93, 12.5, 14.09], [0.77, 6.55, 15.86], [0.76, 9.2, 17.05], [0.78, 11.71, 18.33], [0.71, 7.88, 19.62], [0.73, 10.47, 20.9], [0.73, 6.59, 22.22], [0.72, 9.14, 23.5], [0.72, 11.73, 24.79], [0.72, 7.91, 26.1], [5.01, 10.02, 2.64], [5.0, 7.53, 3.93], [5.0, 11.3, 5.27], [4.99, 8.76, 6.51], [4.99, 12.63, 7.83], [4.99, 10.08, 9.08], [4.98, 7.54, 10.36], [4.99, 11.35, 11.69], [5.0, 8.89, 12.83], [4.19, 12.71, 14.9], [3.62, 6.65, 16.04], [3.57, 9.2, 17.07], [3.6, 11.67, 18.38], [3.58, 7.9, 19.68], [3.6, 10.45, 20.92], [3.59, 6.6, 22.22], [3.59, 9.14, 23.49], [3.59, 11.72, 24.79], [3.59, 7.91, 26.1]]}, "run_times": ["search for forms and paths on the learned potential PET-MAD (175 atoms): 6,719 s on 16 vCPUs (AMD EPYC).", "r²SCAN relaxations of forms, paths and saddles in the DFT code, 20 runs (127 to 175 atoms): 129 to 1,414 s each on 8 vCPUs (AMD EPYC, Intel Xeon).", "search for forms and paths on the learned potential PET-MAD, 7 runs (127 to 175 atoms): 3 to 882 s each on 8 vCPUs (AMD EPYC, Intel Xeon).", "r²SCAN single point, with a search for lower electronic states, in the DFT code, 26 runs (127 to 176 atoms): 30 to 63 s each on one H200.", "PBEsol stresses of the perfect crystal, for its lattice, in the DFT code (2 atoms): 5 s on 16 vCPUs (AMD EPYC).", "PBEsol single point, with a search for lower electronic states, in the DFT code, 8 runs (127 to 176 atoms): 19 to 33 s each on one H200.", "RPBE stresses of the perfect crystal, for its lattice, in the DFT code (2 atoms): 7 s on 16 vCPUs (AMD EPYC).", "RPBE single point, with a search for lower electronic states, in the DFT code, 7 runs (127 to 176 atoms): 18 to 34 s each on one H200.", "RPBE single point, with a search for lower electronic states, in the DFT code (128 atoms): 18 s on one H100."]}